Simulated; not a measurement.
{"material": "P2₁3 FeSi(100) on P6₃cm YInO₃(10-10)", "family": "junctions of semiconductors and insulators", "design": {"substrate": "YInO3", "film": "FeSi", "fit": 1}, "method": "One abrupt interface between two stoichiometric slabs in vacuum, at 0 K, with the film strained to the substrate. Indices are on the axes of each space group's standard setting. Each crystal was relaxed beforehand in r²SCAN+rVV10 in VASP. The learned potential PET-MAD ranked its faces and endings, and with D3 chose the arrangement, and but for magnetic metals and some other magnets set the film's thinning and inner displacements and each slab's far face, which DFT holds as they are. r²SCAN+rVV10 in our DFT code (PAW, 480 eV, dipole correction) relaxed up to 6 Å on each side of the interface, and the same atoms of each slab alone, for up to three pairs of endings. The values are those of the pair with the highest work of separation less the cost of its two cuts, which is the potential's less what the bare slabs gain in DFT. Band edges are those of the unstrained bulk crystals in HSE06, plus any spin–orbit shift from r²SCAN in VASP, lined up by the atoms' potentials in each slab's middle, and followed to the interface along any field there.", "check_against_measurements": {"summary": "The valence offsets were compared with published measurements on 103 pairs, whatever face was measured, and the conduction offsets on 40, many of them derived from measured gaps. They were 0.91 and 0.93 eV off (root mean square). Half of the valence offsets were within 0.38 eV, but 19 missed by over 1 eV, and the worst by 3.9 eV. Sorted afterwards, those with a face that is said to be made neutral by a partly filled plane, or with a warning of a field, did no better than predicting no change, and those with a gap of over 6 eV were about 1.2 eV off. The work and the dipole are unchecked. About a fifth of the library was added after this comparison: most of its magnets, ordered alloys and semimetals, every crystal of over 24 atoms, and those with Pr, Nd or a noble gas.", "properties": {"valence offset": {"bar": "missed, with a mean error in a change of 0.92 eV, against a bar of 0.35 and 1.76 for predicting no change", "least_change_taken_as_resolved": "0.95 eV"}, "conduction offset": {"bar": "missed, with a mean error in a change of 0.70 eV, against a bar of 0.35 and 1.42 for predicting no change", "least_change_taken_as_resolved": "0.95 eV"}}}, "warnings": ["FeSi is taken to have no magnetic order, and so has no spin here, whether or not r²SCAN would give it a moment.", "Only those faces of YInO₃ that have small cells were tried, so it may have one of lower energy.", "Nothing tests how far the two crystals would react in time, or whether this interface could be grown. Other faces, endings or oxygen contents can give very different values."], "caution": "Some of these results are doubtful; see the notes after them.", "substrate": {"formula": "YInO3", "space_group": "P6_3cm", "lattice_lengths_A": [6.275, 6.275, 12.263], "face": "(10-10)", "cells_in_the_ending": 1, "outer_planes_before_relaxing": "Y₂In₂O₄, O₂ at 0.3 Å, Y₂In₂O₆ at 2.0 Å", "on_the_relaxed_bare_face": "each element's outermost atom lies at a depth of 0.0 Å for O, 0.2 Å for In and 0.3 Å for Y", "hse06_gap_eV": 3.57, "r2scan_rvv10_gap_without_spin_orbit_coupling_eV": 2.59, "spin_orbit_coupling_included": true, "bare_ionisation_energy_eV": 6.46, "bare_electron_affinity_eV": 2.89}, "film": {"formula": "FeSi", "space_group": "P2_13", "lattice_lengths_A": [4.399, 4.399, 4.399], "face": "(100)", "cells_in_the_ending": 1, "outer_planes_before_relaxing": "FeSi, FeSi at 0.9 Å, FeSi at 2.2 Å", "on_the_relaxed_bare_face": "each element's outermost atom lies at a depth of 0.0 Å for Si and 0.0 Å for Fe", "note": "The lattice lengths are the unstrained crystal's, and the bare levels the strained film's.", "hse06_gap_eV": 1.46, "r2scan_rvv10_gap_without_spin_orbit_coupling_eV": 0.33, "spin_orbit_coupling_included": false, "bare_ionisation_energy_eV": 5.32, "bare_electron_affinity_eV": 3.87}, "fit": "4 cells of FeSi(100) on 1 of YInO₃(10-10), with [011] along [1-210], in 77.0 Å² and 296 atoms; the film is strained by +0.9% and −1.4% in the plane and +0.4% along its normal", "values": {"valence_offset_eV": 2.81, "conduction_offset_eV": 0.69, "work_of_separation_J_per_m2": 2.11, "shortest_distance_across_A": 1.8, "interface_dipole_eV": 1.68, "alignment": "staggered (type II), with the lower conduction edge in YInO₃ and the higher valence edge in FeSi"}, "standard_errors": {"work_of_separation_J_per_m2": 0.02, "valence_offset_eV": 0.21, "conduction_offset_eV": 0.21, "interface_dipole_eV": 0.22, "shortest_distance_across_A": 0.01}, "definitions": {"valence_offset_eV": "The film's valence edge less the substrate's.", "conduction_offset_eV": "The film's conduction edge less the substrate's.", "work_of_separation_J_per_m2": "The energy to part the interface into two relaxed slabs, with the film still strained.", "shortest_distance_across_A": "The shortest distance between an atom of the substrate and one of the film.", "interface_dipole_eV": "How far joining raises the film's levels against the substrate's, from where a common vacuum level puts them.", "standard_errors": "Rough allowances for tied endings, a field in a slab, charge in r²SCAN's bands or a semimetal's gap on the k-mesh. They aren't statistical, and leave out the method's own error."}, "search": ["the learned potential PET-MAD, with D3's dispersion, relaxed 48 placings of 3 pairs of endings, and has a work of separation of 2.34 J/m² for this one", "YInO₃ ends, before relaxing and in one cell of its face, in Y₂In₂O₄, O₂ at 0.3 Å, Y₂In₂O₆ at 2.0 Å", "FeSi ends, before relaxing and in one cell of its face, in FeSi, FeSi at 0.9 Å, FeSi at 2.2 Å", "FeSi is chiral, and the search may have laid it in either hand"], "other_endings": ["in the same DFT with YInO₃ ending in Y₂In₂O₆, Y₂In₂O₄ at 1.8 Å, O₂ at 2.0 Å, which ranks 0.02 J/m² behind: valence offset +2.82 eV, conduction offset +0.71 eV, dipole +1.72 eV and work of separation 2.09 J/m², with a bare ionisation energy of 6.43 eV for YInO₃ and Si–O nearest across (its joined cell's furthest atom, of In, moved 0.47 Å; less sure, for charge in r²SCAN's own bands and states deep in a bare slab's gap)", "in the same DFT with YInO₃ ending in Y₂In₂O₄, O₂ at 0.3 Å, Y₂In₂O₄ at 1.9 Å, O₂ at 2.1 Å, which ranks 0.05 J/m² behind: valence offset +2.93 eV, conduction offset +0.82 eV, dipole +1.86 eV and work of separation 2.07 J/m², with a bare ionisation energy of 6.40 eV for YInO₃ and Si–O nearest across (its joined cell's furthest atom, of O, moved 0.56 Å; less sure, for charge in r²SCAN's own bands and states deep in a bare slab's gap)", "another pair of endings ties with the first, in this ranking or in the potential's alone, so its values could have come first"], "bonding": "shortest distance across 1.80 Å (Si–O, the film's atom first); contacts within 1.17 times their covalent radii and 0.7 Å of both atoms' shortest: Si–O 2.6 per nm² at 1.80–1.83 Å, Fe–O 7.8 per nm² at 1.98–2.19 Å, Fe–In 3.9 per nm² at 2.60–2.74 Å, Si–In 2.6 per nm² at 2.89–2.90 Å, Fe–Y 2.6 per nm² at 2.96–3.02 Å, Si–Y 5.2 per nm² at 3.05–3.41 Å", "structure": {"cell_A": [[6.275, 0.0, 0.0], [0.0, 12.263, 0.0], [0.0, 0.0, 60.48]], "symbols": "O O Y Y In In O O O O Y Y In In O O O O O O O O Y Y In In O O O O O O Y Y In In O O O O Y Y In In O O O O O O O O Y Y In In O O O O O O Y Y In In O O O O Y Y In In O O O O O O O O Y Y O O In In O O O O Y Y In In O O O O Y Y In In O O O O O O O O Y Y In In O O O O Fe Si Si Fe Fe Si Si Fe Fe Si Si Fe Fe Si Si Fe Fe Si Si Fe Fe Si Si Fe Fe Si Si Fe Fe Si Si Fe Fe Si Si Fe Fe Si Si Fe Fe Si Si Fe Fe Si Si Fe Fe Si Si Fe Fe Si Si Fe Fe Si Si Fe Fe Si Si Fe Fe Si Si Fe Fe Si Si Fe Fe Si Si Fe Fe Si Si Fe Fe Si Si Fe Fe Si Si Fe Fe Si Si Fe Fe Si Si Fe Fe Si Si Fe Fe Si Si Fe Fe Si Si Fe Fe Si Si Fe Fe Si Si Fe Fe Si Si Fe Fe Si Si Fe Fe Si Si Fe Fe Si Si Fe Fe Si Si Fe Fe Si Si Fe Fe Si Si Fe Fe Si Si Fe Fe Si Si Fe Fe Si Si Fe Fe Si Si Fe Fe Si Si Fe Fe Si Si Fe Fe Si Si Fe Fe Si Si Fe", "substrate_atoms": 120, "positions_from_the_learned_potential_A": [[1.78, 0.9, 7.92], [4.5, 7.04, 7.92], [6.2, 5.66, 8.22], [0.07, 11.8, 8.22], [1.83, 2.91, 8.13], [4.45, 9.05, 8.13], [6.06, 3.37, 7.97], [0.22, 9.51, 7.97], [2.11, 4.93, 8.14], [4.17, 11.06, 8.14], [3.15, 0.07, 9.76], [3.12, 6.2, 9.76], [1.1, 9.0, 9.78], [5.17, 2.87, 9.78], [3.17, 8.61, 9.83], [3.11, 2.48, 9.83], [1.26, 11.14, 9.91], [5.02, 5.0, 9.91], [0.87, 6.9, 9.8], [5.4, 0.77, 9.8], [4.11, 11.11, 11.47], [2.17, 4.98, 11.47], [0.01, 11.89, 11.68], [6.27, 5.76, 11.68], [4.2, 9.01, 11.64], [2.08, 2.88, 11.64], [0.03, 9.33, 11.61], [6.25, 3.2, 11.61], [4.27, 6.94, 11.81], [2.01, 0.81, 11.81], [5.14, 0.8, 13.29], [1.14, 6.93, 13.29], [3.14, 5.76, 13.45], [3.14, 11.89, 13.45], [5.23, 2.88, 13.45], [1.05, 9.01, 13.45], [3.14, 3.23, 13.45], [3.14, 9.36, 13.45], [5.32, 4.98, 13.6], [0.96, 11.11, 13.6], [6.28, 0.06, 15.26], [6.28, 6.19, 15.26], [4.18, 9.01, 15.26], [2.09, 2.88, 15.26], [6.28, 8.61, 15.26], [6.28, 2.48, 15.26], [4.36, 11.11, 15.26], [1.92, 4.98, 15.26], [4.0, 6.93, 15.26], [2.28, 0.8, 15.26], [0.96, 11.11, 16.92], [5.32, 4.98, 16.92], [3.14, 11.89, 17.07], [3.14, 5.76, 17.07], [1.05, 9.01, 17.07], [5.23, 2.88, 17.07], [3.14, 9.36, 17.07], [3.14, 3.23, 17.07], [1.14, 6.93, 17.23], [5.14, 0.8, 17.23], [2.0, 0.8, 18.72], [4.28, 6.93, 18.72], [0.0, 5.76, 18.88], [0.0, 11.89, 18.88], [2.09, 2.88, 18.88], [4.18, 9.01, 18.88], [0.0, 3.23, 18.88], [0.0, 9.36, 18.88], [2.18, 4.98, 19.03], [4.1, 11.11, 19.03], [3.14, 0.06, 20.69], [3.14, 6.19, 20.69], [1.05, 9.01, 20.69], [5.23, 2.88, 20.69], [3.14, 8.61, 20.69], [3.14, 2.48, 20.69], [1.22, 11.11, 20.69], [5.06, 4.98, 20.69], [0.86, 6.93, 20.69], [5.41, 0.8, 20.69], [4.1, 11.11, 22.35], [2.18, 4.98, 22.35], [6.28, 11.89, 22.5], [6.28, 5.76, 22.5], [6.28, 9.36, 22.5], [6.28, 3.23, 22.5], [4.18, 9.01, 22.5], [2.09, 2.88, 22.5], [4.28, 6.93, 22.66], [2.0, 0.8, 22.66], [5.13, 0.85, 24.13], [1.11, 6.94, 24.22], [3.14, 5.76, 24.26], [3.15, 11.87, 24.25], [5.25, 2.92, 24.32], [1.02, 9.02, 24.34], [3.16, 3.26, 24.31], [3.12, 9.27, 24.32], [5.33, 5.01, 24.53], [0.98, 11.1, 24.47], [6.27, 0.13, 26.03], [0.04, 6.24, 26.12], [4.12, 8.99, 26.17], [2.2, 2.87, 26.16], [6.25, 8.64, 26.2], [0.09, 2.55, 26.1], [4.41, 11.07, 26.01], [1.88, 4.99, 26.11], [4.05, 6.88, 26.17], [2.3, 0.79, 26.05], [0.82, 11.48, 27.9], [5.43, 5.19, 28.23], [3.14, 11.81, 27.71], [3.17, 5.66, 27.77], [0.69, 9.34, 28.08], [5.61, 2.74, 28.05], [2.82, 9.55, 27.72], [3.47, 3.41, 27.74], [1.28, 6.95, 28.19], [4.99, 0.78, 27.83], [3.46, 12.03, 52.53], [4.45, 1.88, 52.56], [1.95, 1.36, 51.9], [6.01, 0.4, 51.68], [1.94, 11.82, 50.44], [4.11, 0.4, 50.41], [3.53, 10.16, 49.59], [2.66, 1.93, 49.49], [3.52, 11.98, 48.29], [4.51, 1.93, 48.19], [1.95, 1.37, 47.4], [5.95, 0.4, 47.3], [1.96, 11.82, 46.08], [4.1, 0.39, 45.99], [3.53, 10.16, 45.19], [2.67, 1.93, 45.09], [3.52, 11.97, 43.88], [4.52, 1.94, 43.78], [1.95, 1.37, 42.98], [5.95, 0.4, 42.88], [1.96, 11.82, 41.67], [4.1, 0.39, 41.57], [3.53, 10.16, 40.78], [2.67, 1.93, 40.67], [3.52, 11.97, 39.46], [4.52, 1.94, 39.37], [1.95, 1.37, 38.57], [5.95, 0.4, 38.46], [1.96, 11.82, 37.25], [4.1, 0.39, 37.16], [3.53, 10.16, 36.36], [2.67, 1.93, 36.25], [3.52, 11.97, 35.04], [4.52, 1.94, 34.95], [1.94, 1.37, 34.16], [5.95, 0.4, 34.05], [1.95, 11.82, 32.85], [4.09, 0.4, 32.78], [3.52, 10.15, 31.95], [2.6, 1.92, 31.91], [3.49, 12.02, 30.69], [4.47, 1.87, 30.56], [1.86, 1.28, 29.84], [5.97, 0.16, 29.43], [3.46, 5.89, 52.53], [4.45, 8.01, 52.56], [1.95, 7.49, 51.9], [6.01, 6.53, 51.68], [1.94, 5.69, 50.44], [4.11, 6.53, 50.41], [3.53, 4.03, 49.59], [2.66, 8.06, 49.49], [3.52, 5.85, 48.29], [4.51, 8.06, 48.19], [1.95, 7.5, 47.4], [5.95, 6.53, 47.3], [1.96, 5.69, 46.08], [4.1, 6.52, 45.99], [3.53, 4.03, 45.19], [2.67, 8.06, 45.09], [3.52, 5.84, 43.88], [4.52, 8.07, 43.78], [1.95, 7.5, 42.98], [5.95, 6.53, 42.88], [1.96, 5.69, 41.67], [4.1, 6.52, 41.57], [3.53, 4.03, 40.78], [2.67, 8.06, 40.67], [3.52, 5.84, 39.46], [4.52, 8.07, 39.37], [1.95, 7.5, 38.57], [5.95, 6.53, 38.46], [1.96, 5.69, 37.25], [4.1, 6.52, 37.16], [3.53, 4.03, 36.36], [2.67, 8.06, 36.25], [3.52, 5.84, 35.04], [4.52, 8.07, 34.95], [1.95, 7.5, 34.16], [5.96, 6.53, 34.05], [1.96, 5.68, 32.85], [4.11, 6.53, 32.78], [3.5, 4.01, 31.93], [2.68, 8.05, 31.92], [3.5, 5.9, 30.7], [4.52, 8.01, 30.41], [1.94, 7.38, 29.81], [6.08, 6.51, 29.57], [0.33, 2.83, 52.53], [1.32, 4.95, 52.56], [5.09, 4.43, 51.9], [2.87, 3.46, 51.68], [5.08, 2.62, 50.44], [0.97, 3.46, 50.41], [0.39, 0.96, 49.59], [5.8, 5.0, 49.49], [0.39, 2.78, 48.29], [1.38, 5.0, 48.19], [5.09, 4.43, 47.4], [2.81, 3.46, 47.3], [5.1, 2.62, 46.08], [0.96, 3.46, 45.99], [0.39, 0.96, 45.19], [5.8, 5.0, 45.09], [0.38, 2.77, 43.88], [1.38, 5.0, 43.78], [5.09, 4.43, 42.98], [2.81, 3.46, 42.88], [5.1, 2.62, 41.67], [0.96, 3.46, 41.57], [0.39, 0.96, 40.78], [5.8, 5.0, 40.67], [0.38, 2.77, 39.46], [1.38, 5.0, 39.37], [5.09, 4.43, 38.57], [2.81, 3.46, 38.46], [5.1, 2.62, 37.25], [0.96, 3.46, 37.16], [0.39, 0.96, 36.36], [5.8, 5.0, 36.25], [0.38, 2.77, 35.04], [1.38, 5.0, 34.95], [5.09, 4.43, 34.15], [2.81, 3.47, 34.06], [5.09, 2.62, 32.82], [0.95, 3.46, 32.75], [0.36, 0.96, 31.9], [5.81, 5.0, 31.86], [0.3, 2.81, 30.58], [1.42, 4.93, 30.5], [5.02, 4.47, 29.85], [2.89, 3.33, 29.66], [0.33, 8.96, 52.53], [1.32, 11.08, 52.56], [5.09, 10.56, 51.9], [2.87, 9.6, 51.68], [5.08, 8.75, 50.44], [0.97, 9.59, 50.41], [0.39, 7.1, 49.59], [5.8, 11.13, 49.49], [0.39, 8.91, 48.29], [1.38, 11.13, 48.19], [5.09, 10.56, 47.4], [2.81, 9.6, 47.3], [5.1, 8.75, 46.08], [0.96, 9.59, 45.99], [0.39, 7.09, 45.19], [5.8, 11.13, 45.09], [0.38, 8.9, 43.88], [1.38, 11.13, 43.78], [5.09, 10.56, 42.98], [2.81, 9.6, 42.88], [5.1, 8.75, 41.67], [0.96, 9.59, 41.57], [0.39, 7.09, 40.78], [5.8, 11.13, 40.67], [0.38, 8.9, 39.46], [1.38, 11.13, 39.37], [5.09, 10.56, 38.57], [2.81, 9.6, 38.46], [5.1, 8.75, 37.25], [0.96, 9.59, 37.16], [0.39, 7.09, 36.36], [5.8, 11.13, 36.25], [0.38, 8.9, 35.04], [1.38, 11.13, 34.95], [5.09, 10.56, 34.16], [2.82, 9.6, 34.06], [5.11, 8.75, 32.85], [0.97, 9.58, 32.76], [0.4, 7.09, 31.92], [5.82, 11.12, 31.87], [0.39, 8.92, 30.64], [1.41, 11.1, 30.52], [4.99, 10.4, 29.88], [2.9, 9.46, 29.74]], "relaxed_positions_A": [[1.78, 0.9, 7.92], [4.5, 7.04, 7.92], [6.2, 5.66, 8.22], [0.07, 11.8, 8.22], [1.83, 2.91, 8.13], [4.45, 9.05, 8.13], [6.06, 3.37, 7.97], [0.22, 9.51, 7.97], [2.11, 4.93, 8.14], [4.17, 11.06, 8.14], [3.15, 0.07, 9.76], [3.12, 6.2, 9.76], [1.1, 9.0, 9.78], [5.17, 2.87, 9.78], [3.17, 8.61, 9.83], [3.11, 2.48, 9.83], [1.26, 11.14, 9.91], [5.02, 5.0, 9.91], [0.87, 6.9, 9.8], [5.4, 0.77, 9.8], [4.11, 11.11, 11.47], [2.17, 4.98, 11.47], [0.01, 11.89, 11.68], [6.27, 5.76, 11.68], [4.2, 9.01, 11.64], [2.08, 2.88, 11.64], [0.03, 9.33, 11.61], [6.25, 3.2, 11.61], [4.27, 6.94, 11.81], [2.01, 0.81, 11.81], [5.14, 0.8, 13.29], [1.14, 6.93, 13.29], [3.14, 5.76, 13.45], [3.14, 11.89, 13.45], [5.23, 2.88, 13.45], [1.05, 9.01, 13.45], [3.14, 3.23, 13.45], [3.14, 9.36, 13.45], [5.32, 4.98, 13.6], [0.96, 11.11, 13.6], [6.28, 0.06, 15.26], [6.28, 6.19, 15.26], [4.18, 9.01, 15.26], [2.09, 2.88, 15.26], [6.28, 8.61, 15.26], [6.28, 2.48, 15.26], [4.36, 11.11, 15.26], [1.92, 4.98, 15.26], [4.0, 6.93, 15.26], [2.28, 0.8, 15.26], [0.96, 11.11, 16.92], [5.32, 4.98, 16.92], [3.14, 11.89, 17.07], [3.14, 5.76, 17.07], [1.05, 9.01, 17.07], [5.23, 2.88, 17.07], [3.14, 9.36, 17.07], [3.14, 3.23, 17.07], [1.14, 6.93, 17.23], [5.14, 0.8, 17.23], [2.0, 0.8, 18.72], [4.28, 6.93, 18.72], [0.0, 5.76, 18.88], [0.0, 11.89, 18.88], [2.09, 2.88, 18.88], [4.18, 9.01, 18.88], [0.0, 3.23, 18.88], [0.0, 9.36, 18.88], [2.18, 4.98, 19.03], [4.1, 11.11, 19.03], [3.14, 0.06, 20.69], [3.14, 6.19, 20.69], [1.05, 9.01, 20.69], [5.23, 2.88, 20.69], [3.14, 8.61, 20.69], [3.14, 2.48, 20.69], [1.22, 11.11, 20.69], [5.06, 4.98, 20.69], [0.86, 6.93, 20.69], [5.41, 0.8, 20.69], [4.1, 11.11, 22.35], [2.18, 4.98, 22.35], [6.28, 11.89, 22.5], [6.28, 5.76, 22.5], [6.28, 9.36, 22.5], [6.28, 3.23, 22.5], [4.18, 9.01, 22.5], [2.09, 2.88, 22.5], [4.28, 6.93, 22.66], [2.0, 0.8, 22.66], [5.14, 0.84, 24.11], [1.11, 6.94, 24.2], [3.14, 5.76, 24.28], [3.16, 11.87, 24.26], [5.25, 2.91, 24.34], [1.02, 9.02, 24.36], [3.16, 3.28, 24.29], [3.12, 9.27, 24.31], [5.33, 5.01, 24.52], [0.98, 11.1, 24.44], [6.29, 0.12, 26.04], [0.03, 6.24, 26.14], [4.13, 8.98, 26.16], [2.21, 2.86, 26.15], [6.26, 8.62, 26.21], [0.11, 2.54, 26.09], [4.43, 11.06, 25.98], [1.87, 5.0, 26.09], [4.05, 6.88, 26.15], [2.32, 0.79, 26.02], [0.86, 11.49, 27.88], [5.41, 5.19, 28.24], [3.16, 11.82, 27.71], [3.16, 5.65, 27.77], [0.71, 9.37, 28.1], [5.64, 2.73, 28.06], [2.83, 9.55, 27.69], [3.49, 3.42, 27.7], [1.23, 6.93, 28.23], [5.01, 0.78, 27.8], [3.45, 12.02, 52.55], [4.44, 1.87, 52.59], [1.94, 1.35, 51.92], [5.99, 0.39, 51.7], [1.93, 11.81, 50.47], [4.09, 0.39, 50.43], [3.51, 10.15, 49.61], [2.65, 1.92, 49.51], [3.51, 11.97, 48.31], [4.5, 1.92, 48.21], [1.94, 1.36, 47.42], [5.94, 0.39, 47.32], [1.94, 11.81, 46.1], [4.09, 0.38, 46.01], [3.51, 10.15, 45.21], [2.65, 1.92, 45.11], [3.51, 11.96, 43.9], [4.5, 1.93, 43.8], [1.94, 1.36, 43.0], [5.94, 0.39, 42.9], [1.94, 11.81, 41.69], [4.09, 0.38, 41.6], [3.51, 10.15, 40.8], [2.65, 1.92, 40.69], [3.51, 11.96, 39.48], [4.5, 1.93, 39.39], [1.94, 1.36, 38.59], [5.94, 0.39, 38.48], [1.94, 11.81, 37.27], [4.09, 0.38, 37.18], [3.51, 10.15, 36.38], [2.65, 1.92, 36.27], [3.51, 11.96, 35.06], [4.5, 1.93, 34.97], [1.92, 1.36, 34.17], [5.94, 0.39, 34.06], [1.93, 11.8, 32.88], [4.07, 0.38, 32.79], [3.51, 10.14, 31.97], [2.6, 1.91, 31.93], [3.47, 12.01, 30.72], [4.44, 1.86, 30.56], [1.88, 1.3, 29.86], [5.93, 0.16, 29.45], [3.45, 5.88, 52.55], [4.44, 8.0, 52.59], [1.94, 7.48, 51.92], [5.99, 6.52, 51.7], [1.93, 5.67, 50.47], [4.09, 6.52, 50.43], [3.51, 4.02, 49.61], [2.65, 8.05, 49.51], [3.51, 5.83, 48.31], [4.5, 8.05, 48.21], [1.94, 7.49, 47.42], [5.94, 6.52, 47.32], [1.94, 5.68, 46.1], [4.09, 6.51, 46.01], [3.51, 4.02, 45.21], [2.65, 8.05, 45.11], [3.51, 5.83, 43.9], [4.5, 8.06, 43.8], [1.94, 7.49, 43.0], [5.94, 6.52, 42.9], [1.94, 5.68, 41.69], [4.09, 6.51, 41.6], [3.51, 4.02, 40.8], [2.65, 8.05, 40.69], [3.51, 5.83, 39.48], [4.5, 8.06, 39.39], [1.94, 7.49, 38.59], [5.94, 6.52, 38.48], [1.94, 5.68, 37.27], [4.09, 6.51, 37.18], [3.51, 4.02, 36.38], [2.65, 8.05, 36.27], [3.51, 5.83, 35.06], [4.5, 8.06, 34.97], [1.93, 7.49, 34.17], [5.94, 6.52, 34.07], [1.94, 5.66, 32.87], [4.09, 6.52, 32.79], [3.5, 4.01, 31.94], [2.65, 8.05, 31.94], [3.46, 5.9, 30.71], [4.5, 8.01, 30.49], [1.91, 7.38, 29.83], [6.04, 6.5, 29.58], [0.31, 2.82, 52.55], [1.3, 4.94, 52.59], [5.08, 4.42, 51.92], [2.85, 3.45, 51.7], [5.07, 2.61, 50.47], [0.95, 3.45, 50.43], [0.37, 0.95, 49.61], [5.79, 4.99, 49.51], [0.37, 2.77, 48.31], [1.36, 4.99, 48.21], [5.08, 4.42, 47.42], [2.8, 3.45, 47.32], [5.08, 2.61, 46.1], [0.95, 3.45, 46.01], [0.37, 0.95, 45.21], [5.79, 4.99, 45.11], [0.37, 2.76, 43.9], [1.36, 4.99, 43.8], [5.08, 4.42, 43.0], [2.8, 3.45, 42.9], [5.08, 2.61, 41.69], [0.95, 3.45, 41.6], [0.37, 0.95, 40.8], [5.79, 4.99, 40.69], [0.37, 2.76, 39.48], [1.36, 4.99, 39.39], [5.08, 4.42, 38.59], [2.8, 3.45, 38.48], [5.08, 2.61, 37.27], [0.95, 3.45, 37.18], [0.37, 0.95, 36.38], [5.79, 4.99, 36.27], [0.37, 2.76, 35.06], [1.36, 4.99, 34.97], [5.07, 4.42, 34.16], [2.8, 3.46, 34.08], [5.07, 2.6, 32.84], [0.94, 3.44, 32.76], [0.36, 0.95, 31.91], [5.8, 4.99, 31.88], [0.28, 2.8, 30.55], [1.4, 4.92, 30.53], [4.98, 4.47, 29.87], [2.89, 3.34, 29.65], [0.31, 8.95, 52.55], [1.3, 11.07, 52.59], [5.08, 10.55, 51.92], [2.85, 9.59, 51.7], [5.07, 8.74, 50.47], [0.95, 9.58, 50.43], [0.37, 7.08, 49.61], [5.79, 11.12, 49.51], [0.37, 8.9, 48.31], [1.36, 11.12, 48.21], [5.08, 10.55, 47.42], [2.8, 9.58, 47.32], [5.08, 8.74, 46.1], [0.95, 9.58, 46.01], [0.37, 7.08, 45.21], [5.79, 11.12, 45.11], [0.37, 8.89, 43.9], [1.36, 11.12, 43.8], [5.08, 10.55, 43.0], [2.8, 9.58, 42.9], [5.08, 8.74, 41.69], [0.95, 9.58, 41.6], [0.37, 7.08, 40.8], [5.79, 11.12, 40.69], [0.37, 8.89, 39.48], [1.36, 11.12, 39.39], [5.08, 10.55, 38.59], [2.8, 9.58, 38.48], [5.08, 8.74, 37.27], [0.95, 9.58, 37.18], [0.37, 7.08, 36.38], [5.79, 11.12, 36.27], [0.37, 8.89, 35.06], [1.36, 11.12, 34.97], [5.08, 10.56, 34.17], [2.81, 9.59, 34.09], [5.09, 8.74, 32.86], [0.96, 9.57, 32.77], [0.4, 7.08, 31.94], [5.81, 11.12, 31.87], [0.35, 8.91, 30.64], [1.4, 11.11, 30.56], [4.96, 10.4, 29.89], [2.9, 9.46, 29.74]], "largest_force_eV_per_A": 0.028}, "notes_on_the_results": {"warnings": ["Alone, the slab of FeSi has states deep in its gap, as a face that isn't fully reconstructed does. Its bare levels, the dipole and the work may therefore be far from a real surface's, and so may the line-up where the crystals hardly bond.", "In r²SCAN's narrower gaps the two crystals' bands overlap, so charge that passes between them may make the offsets too small."]}, "run_times": ["structure search with the learned potential PET-MAD and D3 (296 atoms): 634 s on 16 vCPUs (AMD EPYC).", "r²SCAN+rVV10 potentials and edges of a bulk crystal in our DFT code, 2 runs (8 to 30 atoms): 6 to 14 s each on 16 vCPUs (AMD EPYC, Intel Xeon).", "HSE06 band edges of a bulk crystal in our DFT code (30 atoms): 16 s on 60 vCPUs (AMD EPYC).", "HSE06 band edges of a bulk crystal in our DFT code (8 atoms): 10 s on 16 vCPUs (AMD EPYC).", "r²SCAN+rVV10 relaxation of a slab in our DFT code, 7 runs (120 to 296 atoms): 161 to 3,724 s each on 16 vCPUs (Intel Xeon).", "r²SCAN+rVV10 single point of a slab in our DFT code, 7 runs (120 to 296 atoms): 120 to 1,512 s each on 16 vCPUs (Intel Xeon)."]}